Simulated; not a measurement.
{"material": "I-42d CdSnAs₂(110) on Fm-3m PbSe(110)", "family": "junctions of semiconductors and insulators", "design": {"substrate": "PbSe", "film": "CdSnAs2", "fit": 1}, "method": "One abrupt interface between two stoichiometric slabs in vacuum, at 0 K, with the film strained to the substrate. Indices are on the axes of each space group's standard setting. Each crystal was relaxed beforehand in r²SCAN+rVV10 in VASP. The learned potential PET-MAD ranked its faces and endings, and with D3 chose the arrangement, and but for magnetic metals and some other magnets set the film's thinning and inner displacements and each slab's far face, which DFT holds as they are. r²SCAN+rVV10 in our DFT code (PAW, 480 eV, dipole correction) relaxed up to 6 Å on each side of the interface, and the same atoms of each slab alone, for up to three pairs of endings. The values are those of the pair with the highest work of separation less the cost of its two cuts, which is the potential's less what the bare slabs gain in DFT. Band edges are those of the unstrained bulk crystals in HSE06, plus any spin–orbit shift, lined up by the atoms' potentials in each slab's middle, and followed to the interface along any field there. The spin–orbit shifts of PbSe and CdSnAs₂ are HSE06's own, on that build. They're how far the whole zone's edges move, against the mean potential, when the coupling is turned on.", "check_against_measurements": {"summary": "The valence offsets were compared with published measurements on 103 pairs, whatever face was measured, and the conduction offsets on 40, many of them derived from measured gaps. They were 0.91 and 0.93 eV off (root mean square). Half of the valence offsets were within 0.38 eV, but 19 missed by over 1 eV, and the worst by 3.9 eV. Sorted afterwards, those with a face that is said to be made neutral by a partly filled plane, or with a warning of a field, did no better than predicting no change, and those with a gap of over 6 eV were about 1.2 eV off. The work and the dipole are unchecked. About a fifth of the library was added after this comparison: most of its magnets, ordered alloys and semimetals, every crystal of over 24 atoms, and those with Pr, Nd or a noble gas.", "properties": {"valence offset": {"bar": "missed, with a mean error in a change of 0.92 eV, against a bar of 0.35 and 1.76 for predicting no change", "least_change_taken_as_resolved": "0.95 eV"}, "conduction offset": {"bar": "missed, with a mean error in a change of 0.70 eV, against a bar of 0.35 and 1.42 for predicting no change", "least_change_taken_as_resolved": "0.95 eV"}}}, "known_limit": "Our DFT code often warns that a k-mesh, which is shifted off Γ, lacks the crystal's symmetry. For 107 bulk crystals with that warning, the HSE06 gaps were within 0.1 eV of VASP's. Its effect on the slabs is untested.", "warnings": ["Nothing tests how far the two crystals would react in time, or whether this interface could be grown. Other faces, endings or oxygen contents can give very different values."], "caution": "Some of these results are doubtful; see the notes after them.", "substrate": {"formula": "PbSe", "space_group": "Fm-3m", "lattice_lengths_A": [6.145, 6.145, 6.145], "face": "(110)", "cells_in_the_ending": 1, "outer_planes_before_relaxing": "PbSe, PbSe at 2.2 Å", "on_the_relaxed_bare_face": "each element's outermost atom lies at a depth of 0.0 Å for Se and 0.0 Å for Pb", "hse06_gap_eV": 0.15, "r2scan_rvv10_gap_without_spin_orbit_coupling_eV": 0.57, "spin_orbit_coupling_included": true, "bare_ionisation_energy_eV": 4.63, "bare_electron_affinity_eV": 4.48}, "film": {"formula": "CdSnAs2", "space_group": "I-42d", "lattice_lengths_A": [6.121, 6.121, 11.989], "face": "(110)", "cells_in_the_ending": 1, "outer_planes_before_relaxing": "CdSnAs₂, CdSnAs₂ at 2.2 Å", "on_the_relaxed_bare_face": "each element's outermost atom lies at a depth of 0.0 Å for As, 0.9 Å for Cd and 0.9 Å for Sn", "note": "The lattice lengths are the unstrained crystal's, and the bare levels the strained film's.", "hse06_gap_eV": 0.18, "r2scan_rvv10_gap_without_spin_orbit_coupling_eV": 0.05, "spin_orbit_coupling_included": true, "bare_ionisation_energy_eV": 5.12, "bare_electron_affinity_eV": 4.95}, "fit": "1 cell of CdSnAs₂(110) on 2 of PbSe(110), with [1-1-1] along [1-1-2], in 53.4 Å² and 88 atoms; the film is strained by +2.5% and +0.4% in the plane and −1.3% along its normal", "values": {"valence_offset_eV": -0.05, "conduction_offset_eV": -0.03, "work_of_separation_J_per_m2": 0.9, "shortest_distance_across_A": 2.64, "interface_dipole_eV": 0.44, "alignment": "between types I and II, as the two conduction edges are nearly level"}, "standard_errors": {"valence_offset_eV": 0.2, "conduction_offset_eV": 0.2, "interface_dipole_eV": 0.2}, "definitions": {"valence_offset_eV": "The film's valence edge less the substrate's.", "conduction_offset_eV": "The film's conduction edge less the substrate's.", "work_of_separation_J_per_m2": "The energy to part the interface into two relaxed slabs, with the film still strained.", "shortest_distance_across_A": "The shortest distance between an atom of the substrate and one of the film.", "interface_dipole_eV": "How far joining raises the film's levels against the substrate's, from where a common vacuum level puts them.", "standard_errors": "Rough allowances for tied endings, a field in a slab, charge in r²SCAN's bands or a semimetal's gap on the k-mesh. They aren't statistical, and leave out the method's own error."}, "search": ["the learned potential PET-MAD, with D3's dispersion, relaxed 32 placings, and has a work of separation of 0.89 J/m² for this one", "PbSe ends, before relaxing and in one cell of its face, in PbSe, PbSe at 2.2 Å", "CdSnAs₂ ends, before relaxing and in one cell of its face, in CdSnAs₂, CdSnAs₂ at 2.2 Å"], "other_endings": [], "bonding": "shortest distance across 2.64 Å (Sn–Se, the film's atom first); contacts within 1.17 times their covalent radii and 0.7 Å of both atoms' shortest: Sn–Se 1.9 per nm² at 2.64 Å, Cd–Se 1.9 per nm² at 2.77 Å", "structure": {"cell_A": [[4.345, 6.145, 0.0], [-4.345, 6.145, 0.0], [0.0, 0.0, 60.48]], "symbols": "Pb Se Pb Se Pb Se Pb Se Pb Se Pb Se Pb Se Pb Se Pb Se Pb Se Pb Se Pb Se Pb Se Pb Se Pb Se Pb Se Pb Se Pb Se Pb Se Pb Se Pb Se Pb Se As Cd Sn As As Cd Sn As As Cd Sn As As Cd Sn As As Cd Sn As As Cd Sn As As Cd Sn As As Cd Sn As As Cd Sn As As Cd Sn As As Cd Sn As", "substrate_atoms": 44, "positions_from_the_learned_potential_A": [[0.0, 0.2, 7.46], [-0.0, 2.99, 7.42], [2.17, 3.08, 9.36], [-2.17, 6.14, 9.39], [0.0, 0.03, 11.77], [0.0, 3.04, 11.77], [2.17, 3.07, 13.85], [-2.17, 6.14, 13.85], [0.0, 0.0, 16.02], [-0.0, 3.07, 16.02], [2.17, 3.07, 18.2], [-2.17, 6.14, 18.2], [-0.0, 0.0, 20.37], [-0.0, 3.07, 20.37], [2.17, 3.07, 22.54], [-2.17, 6.14, 22.54], [0.0, 0.02, 24.72], [0.0, 3.07, 24.67], [-2.16, 9.22, 26.98], [-2.2, 6.13, 26.87], [4.27, 6.12, 28.98], [-0.04, 2.93, 29.1], [0.0, 6.34, 7.46], [-0.0, 9.13, 7.42], [-2.18, 3.08, 9.36], [2.17, 6.14, 9.39], [0.0, 6.17, 11.77], [0.0, 9.18, 11.77], [-2.17, 3.07, 13.85], [2.17, 6.14, 13.85], [0.0, 6.14, 16.02], [0.0, 9.22, 16.02], [-2.17, 3.07, 18.2], [2.17, 6.14, 18.2], [-0.0, 6.14, 20.37], [0.0, 9.22, 20.37], [2.17, 9.22, 22.54], [2.17, 6.14, 22.54], [-0.03, 6.13, 24.7], [-0.0, 9.2, 24.73], [2.13, 9.25, 26.94], [2.2, 6.12, 26.88], [0.02, 6.28, 29.06], [0.01, 9.12, 28.99], [2.29, 5.55, 53.06], [0.15, 4.3, 52.22], [-0.05, 10.43, 52.21], [-2.18, 5.55, 52.8], [0.1, 8.42, 50.56], [2.25, 6.84, 50.72], [-2.11, 6.96, 50.59], [0.04, 2.29, 50.54], [-2.12, 5.4, 48.44], [0.05, 10.03, 48.4], [0.03, 3.85, 48.42], [2.19, 5.39, 48.45], [0.02, 2.28, 46.32], [-2.13, 6.92, 46.29], [2.2, 6.93, 46.31], [0.05, 8.46, 46.28], [2.22, 5.39, 44.18], [0.04, 3.85, 44.18], [0.03, 10.0, 44.16], [-2.15, 5.36, 44.14], [0.02, 8.43, 42.05], [2.22, 6.92, 42.02], [-2.14, 6.93, 42.03], [0.05, 2.31, 42.01], [-2.12, 5.39, 39.91], [0.04, 9.99, 39.9], [0.03, 3.86, 39.89], [2.19, 5.36, 39.87], [0.02, 2.28, 37.78], [-2.13, 6.92, 37.74], [2.2, 6.93, 37.76], [0.05, 8.46, 37.74], [2.23, 5.38, 35.63], [0.06, 3.84, 35.65], [0.05, 10.02, 35.63], [-2.12, 5.37, 35.61], [0.06, 8.44, 33.53], [2.21, 6.89, 33.46], [-2.1, 6.92, 33.48], [0.06, 2.24, 33.52], [-2.06, 5.45, 31.3], [-0.06, 10.14, 31.57], [0.13, 3.93, 31.56], [2.13, 5.59, 31.21]], "relaxed_positions_A": [[0.0, 0.2, 7.46], [-0.0, 2.99, 7.42], [2.17, 3.08, 9.36], [-2.17, 6.14, 9.39], [0.0, 0.03, 11.77], [0.0, 3.04, 11.77], [2.17, 3.07, 13.85], [-2.17, 6.14, 13.85], [0.0, 0.0, 16.02], [0.0, 3.07, 16.02], [2.17, 3.07, 18.2], [-2.17, 6.14, 18.2], [0.0, 0.0, 20.37], [0.0, 3.07, 20.37], [2.17, 3.07, 22.54], [-2.17, 6.14, 22.54], [0.0, 0.04, 24.68], [0.01, 3.07, 24.65], [-2.16, 9.25, 26.95], [-2.21, 6.15, 26.87], [4.29, 6.16, 28.96], [-0.04, 3.0, 29.06], [0.0, 6.34, 7.46], [-0.0, 9.13, 7.42], [-2.18, 3.08, 9.36], [2.17, 6.14, 9.39], [0.0, 6.17, 11.77], [0.0, 9.18, 11.77], [-2.17, 3.07, 13.85], [2.17, 6.14, 13.85], [0.0, 6.14, 16.02], [0.0, 9.22, 16.02], [-2.17, 3.07, 18.2], [2.17, 6.14, 18.2], [0.0, 6.14, 20.37], [0.0, 9.22, 20.37], [2.17, 9.22, 22.54], [2.17, 6.14, 22.54], [-0.02, 6.15, 24.67], [-0.01, 9.21, 24.72], [2.14, 9.28, 26.91], [2.21, 6.15, 26.88], [0.03, 6.3, 29.01], [0.02, 9.18, 28.95], [2.31, 5.53, 53.03], [0.17, 4.29, 52.2], [-0.03, 10.41, 52.18], [-2.16, 5.54, 52.77], [0.12, 8.41, 50.53], [2.27, 6.83, 50.69], [-2.09, 6.95, 50.56], [0.06, 2.28, 50.51], [-2.09, 5.39, 48.41], [0.07, 10.02, 48.38], [0.05, 3.84, 48.4], [2.21, 5.38, 48.43], [0.04, 2.27, 46.29], [-2.11, 6.91, 46.26], [2.22, 6.92, 46.28], [0.07, 8.45, 46.26], [2.24, 5.37, 44.15], [0.06, 3.84, 44.15], [0.05, 9.99, 44.13], [-2.13, 5.35, 44.12], [0.04, 8.42, 42.02], [2.24, 6.91, 41.99], [-2.12, 6.92, 42.01], [0.07, 2.3, 41.99], [-2.1, 5.37, 39.88], [0.06, 9.98, 39.88], [0.05, 3.84, 39.86], [2.21, 5.35, 39.85], [0.04, 2.27, 37.75], [-2.11, 6.91, 37.72], [2.22, 6.92, 37.74], [0.07, 8.45, 37.71], [2.24, 5.37, 35.62], [0.06, 3.84, 35.62], [0.05, 10.0, 35.61], [-2.13, 5.37, 35.56], [0.05, 8.4, 33.53], [2.23, 6.85, 33.42], [-2.11, 6.9, 33.43], [0.06, 2.23, 33.5], [-2.08, 5.43, 31.27], [-0.07, 10.09, 31.56], [0.12, 3.93, 31.53], [2.14, 5.55, 31.16]], "largest_force_eV_per_A": 0.016}, "notes_on_the_results": {"warnings": ["Spin–orbit coupling may close or invert PbSe's gap, so its edges may be out by a few tenths of an eV.", "In r²SCAN's narrower gaps the two crystals' bands overlap, so charge that passes between them may make the offsets too small.", "The comparison with measurements had no search of the whole zone, and took every spin–orbit shift from r²SCAN, so it doesn't test how the edges of PbSe and CdSnAs₂ are found here."]}, "run_times": ["structure search with the learned potential PET-MAD and D3 (88 atoms): 110 s on 16 vCPUs (Intel Xeon).", "r²SCAN+rVV10 potentials and edges of a bulk crystal in our DFT code, 2 runs (2 to 8 atoms): 4 to 7 s each on 16 vCPUs (AMD EPYC).", "HSE06 band edges of a bulk crystal in our DFT code, 2 runs (2 to 8 atoms): 6 to 13 s each on 16 vCPUs (AMD EPYC).", "r²SCAN+rVV10 relaxation of a slab in our DFT code, 3 runs (44 to 88 atoms): 32 to 175 s each on 16 vCPUs (AMD EPYC).", "r²SCAN+rVV10 single point of a slab in our DFT code, 3 runs (44 to 88 atoms): 44 to 224 s each on 16 vCPUs (AMD EPYC, Intel Xeon).", "HSE06 band edges of PbSe, at listed points and over the zone, in our DFT code (2 atoms): 9 s on 16 vCPUs (Intel Xeon).", "HSE06 band edges of PbSe over the zone, without and with spin–orbit coupling, each started from r²SCAN, in our DFT code (2 atoms): 41 s on 16 vCPUs (Intel Xeon).", "HSE06 band edges of CdSnAs₂, at listed points and over the zone, in our DFT code (8 atoms): 20 s on 16 vCPUs (Intel Xeon).", "HSE06 band edges of CdSnAs₂ over the zone, without and with spin–orbit coupling, each started from r²SCAN, in our DFT code (8 atoms): 168 s on 16 vCPUs (Intel Xeon)."]}